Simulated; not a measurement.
{"formula": "Ba5Mo2N7", "space_group": "P-1", "property": "orbital make-up of the electronic states", "method": {"name": "r²SCAN, with Löwdin's projections of the states", "program": "our DFT code", "known_error": "In our tests on 61 crystals, our DFT code and VASP agreed within 0.05 eV on a centre and 1 point on a share nine times in ten, but another choice of orbitals often changes a share by 10 to 60% of itself, and typically moves a centre by 0.1 eV, or by 0.3 for an early metal's d and 0.7 for a metal's p."}, "notes": ["Our DFT code projects the states on free atoms' orbitals, made orthogonal by Löwdin's method, and our own script averages over energy, so counts and shares are approximate.", "A shell's centre is the mean energy of the middle 80% of its filled states, over all its element's atoms, and its marks are the means around their 10% and 90% points. Its count includes its share of the bonds, so a formally empty shell has one too.", "What a shell has below the lowest energy that is counted, as in the 2s bands of N, O and F, is left out, so its count can be short.", "Energies are from the valence-band top, and states are counted down to −12 eV, or −17 for Ba 5p. A shell may have gaps between its marks, so its centre is a mean and needn't be a level. Weight in a distant band can pull a mark far out, and the centre too.", "The shares of the highest filled and the lowest empty state are means over any states that are degenerate with them. Those within 0.3 eV can differ, since a flatter band nearby can outweigh that state.", "The rest of the states lies in shells that aren't named, such as most elements' outer s, or in no orbital, as between the atoms. Most metals' empty p shells aren't projected on, so their neighbours' counts and shares take in part of that weight.", "The empty d shell of Ba is projected on for the shares, and not for the counts.", "The d shell of Ba is wide enough to take in part of the neighbours' states, so its weight in the filled states can be too high.", "These states are calculated without spin–orbit coupling, which would split Ba 5p."], "values": {"filled_shells": {"Ba 5p": {"electrons_per_atom": 5.9, "centre_eV": -13.1, "lower_mark_eV": -14.6, "upper_mark_eV": -12.1}, "Mo 4d": {"electrons_per_atom": 4.0, "centre_eV": -4.0, "lower_mark_eV": -4.8, "upper_mark_eV": -2.3}, "N 2p": {"electrons_per_atom": 4.3, "centre_eV": -2.74, "lower_mark_eV": -4.3, "upper_mark_eV": -1.5}}, "shares_within_0.3_eV_of_the_valence_band_top_percent": {"Mo 4d": 51, "N 2p": 20, "Ba 5d": 18, "the rest": 11}, "shares_within_0.3_eV_of_the_conduction_band_bottom_percent": {"Ba 5d": 62, "Mo 4d": 20, "N 2p": 10, "the rest": 7}, "shares_of_the_highest_filled_state_percent": {"Mo 4d": 52, "N 2p": 21, "Ba 5d": 16, "the rest": 11}, "shares_of_the_lowest_empty_state_percent": {"Ba 5d": 57, "Mo 4d": 26, "N 2p": 11, "the rest": 6}}, "structure": {"cell": {"a": 6.769, "b": 9.646, "c": 9.748, "alpha": 65.06, "beta": 82.56, "gamma": 90.28}, "sites": [["Ba", "2i", 0.0997, 0.2116, 0.4171], ["Ba", "2i", 0.2039, 0.4124, 0.6526], ["Ba", "2i", 0.2303, 0.0094, 0.0683], ["Ba", "2i", 0.361, 0.5855, 0.1693], ["Ba", "2i", 0.3867, 0.8399, 0.7361], ["Mo", "2i", 0.0767, 0.3633, 0.0232], ["Mo", "2i", 0.3815, 0.7848, 0.4073], ["N", "2i", 0.0524, 0.557, 0.832], ["N", "2i", 0.0785, 0.7936, 0.9755], ["N", "2i", 0.1649, 0.67, 0.3975], ["N", "2i", 0.272, 0.9429, 0.4496], ["N", "2i", 0.3289, 0.3075, 0.066], ["N", "2i", 0.4515, 0.1403, 0.7818], ["N", "2i", 0.4793, 0.3368, 0.4349]], "relaxed_in": "r²SCAN", "starting_structure": "a guess, made by putting other elements into another crystal's structure, and relaxing or resizing it with learned potentials"}, "ground_state": {"method": "r²SCAN", "program": "our DFT code", "energy_above_hull_meV_per_atom": 0, "magnetic_order": "none"}, "notes_on_the_results": {"notes": ["The highest energy at which Ba 5p holds most of the states is −11.88 eV, and the next band begins 6.85 eV above that.", "The remaining notes are on the crystal's structure and ground state.", "At its size, the gap in r²SCAN is typically 20 to 40% too narrow, by our tests, and can be under half the real one."]}, "run_times": {"this_property": ["Our DFT code, r²SCAN single point with density of states, 2 runs (28 atoms, 36 k-points, 441-point k-mesh for the density of states): 2.5 to 2.7 min each on 16 vCPUs (AMD EPYC).", "Of these, the runs added for the analysis of the shells (methods run: r²SCAN) used 40 vCPU-minutes.", "Of these, the runs added for the analysis of the band edges (methods run: r²SCAN) used 44 vCPU-minutes.", "A calculation may also rest on runs that weren't added for it."]}}